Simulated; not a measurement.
{"formula": "YAs3S6", "space_group": "P2_1/m", "property": "Bader charges", "method": {"name": "r²SCAN+rVV10, with Bader's analysis of the density", "program": "our DFT code", "known_error": "In our tests on over 100 crystals, our DFT code's and VASP's mean charges of an element differed by 0.01 e in the median, and by about 0.3 e at most, in perchlorates, where our DFT code's match a calculation with all the electrons."}, "notes": ["Sites are numbered by element in the order of the structure's list, and are given only where an element's atoms differ by 0.05 e or more.", "A Bader charge is not an oxidation state: in a salt it's usually smaller, and in an alloy it also counts how the atoms share the space.", "Our own script averages the atoms' charges, and gives any maximum of the density on a bond between two like atoms of a non-metal or metalloid to those atoms."], "caution": "The crystal's structure or ground state is in some doubt; see the notes after the results.", "values": {"mean_charges_e": {"Y": 1.99, "As": 0.92, "S": -0.79}, "charges_of_unlike_sites_e": {"S1": -0.58, "S2": -0.67, "S3": -0.61, "S4": -0.91, "S5": -0.88, "S6": -1.09}, "mean_basin_volumes_Å3": {"Y": 13.8, "As": 18.2, "S": 25.8}}, "structure": {"cell": {"a": 11.205, "b": 3.626, "c": 11.377, "beta": 104.48}, "sites": [["Y", "2e", 0.1861, 0.25, 0.0307], ["As", "2e", 0.3332, 0.25, 0.4391], ["As", "2e", 0.6077, 0.25, 0.1491], ["As", "2e", 0.9508, 0.25, 0.7087], ["S", "2e", 0.1268, 0.25, 0.4452], ["S", "2e", 0.2525, 0.25, 0.7938], ["S", "2e", 0.6105, 0.25, 0.425], ["S", "2e", 0.619, 0.25, 0.9531], ["S", "2e", 0.7759, 0.25, 0.7728], ["S", "2e", 0.9683, 0.25, 0.1145]], "relaxed_in": "r²SCAN+rVV10", "starting_structure": "a guess, made by putting other elements into a known structure and scaling its cell"}, "ground_state": {"method": "r²SCAN+rVV10", "program": "our DFT code", "energy_above_hull_meV_per_atom": 43, "magnetic_order": "none"}, "notes_on_the_results": {"notes": ["The remaining notes are on the crystal's structure and ground state.", "At its size, the gap in r²SCAN+rVV10 is typically 20 to 40% too narrow, by our tests, and can be under half the real one."]}, "run_times": {"this_property": ["Our DFT code, r²SCAN+rVV10 single point with Bader charges (20 atoms, 90 k-points): 18 s on 16 vCPUs (AMD EPYC)."]}}